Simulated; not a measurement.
{"material": "amorphous Si₇₃Sc₂₇ oxynitride with 21% N", "family": "silicate, aluminate and oxynitride glasses", "design": {"Al": 0, "Mg": 0, "Sr": 0, "La": 0, "Y": 0, "Sc": 27, "Ta": 0, "Ti": 0, "nitrogen": 21}, "nominal_atomic_percent": {"Si": 27.16, "Sc": 10.04, "O": 49.61, "N": 13.19}, "method": "One small cell of this glass, which a learned potential quenched from the melt. r²SCAN in the DFT code relaxed the atoms without spin, in a cell whose volume the potential had set, and HSE06 was run on the result. A gap lies between a cell's highest filled and lowest empty levels at Γ, so tail and defect states count. The formation energy is from the elements' crystals and O₂ and N₂ molecules, with no correction. The quench is many orders of magnitude faster than any real melt's, and the glass has no hydrogen or pores, so a deposited film may be denser or lighter. This composition may crystallise, unmix or lose nitrogen when it is really melted.", "check_against_measurements": "None of these values has been checked against measurements.", "atoms_in_the_cell": {"N": 10, "O": 39, "Sc": 8, "Si": 21}, "shows_crystalline_order": false, "formation_energy_ev_per_atom": -2.678, "r2scan_gap_ev": 3.012, "hse06_gap_ev": 4.156, "relaxation": {"converged": true, "steps": 6, "energy_change_ev": -0.101, "largest_force_left_ev_per_angstrom": 0.055}, "structure_from_the_learned_potential": {"cubic_cell_side_angstrom": 10.066, "positions_angstrom": {"N": [[1.696, 5.353, 3.873], [0.688, 7.758, 0.128], [3.36, 6.998, 9.657], [0.495, 10.05, 3.676], [0.388, 5.976, 8.036], [5.464, 6.358, 7.923], [0.307, 8.234, 6.065], [2.347, 8.111, 4.37], [3.017, 1.123, 2.729], [4.249, 1.296, 0.502]], "O": [[9.657, 0.037, 0.953], [2.877, 9.157, 1.118], [8.548, 6.201, 0.156], [4.357, 6.325, 3.738], [2.846, 6.548, 7.027], [8.156, 6.849, 7.242], [6.772, 0.826, 8.938], [0.824, 5.053, 0.564], [7.82, 0.67, 6.578], [6.197, 9.702, 4.72], [1.354, 2.694, 4.048], [9.397, 2.08, 2.521], [6.595, 5.052, 3.032], [7.218, 4.282, 8.758], [9.919, 2.279, 8.717], [2.915, 3.684, 1.828], [3.888, 8.81, 7.757], [1.735, 4.139, 6.333], [5.33, 9.519, 2.232], [9.897, 7.324, 3.458], [5.197, 1.184, 6.57], [4.964, 3.558, 7.7], [2.438, 0.718, 5.484], [5.178, 4.852, 0.052], [1.592, 2.11, 0.491], [7.634, 3.28, 1.105], [7.923, 9.917, 2.792], [6.35, 6.606, 5.408], [2.618, 4.437, 8.693], [6.668, 7.598, 3.083], [9.322, 4.653, 3.094], [6.492, 8.7, 7.409], [2.723, 1.687, 8.135], [2.555, 6.722, 1.924], [9.58, 5.679, 5.496], [6.894, 2.213, 4.619], [8.769, 9.161, 8.724], [3.702, 3.568, 4.828], [1.131, 10.043, 8.893]], "Sc": [[3.713, 2.602, 6.555], [7.064, 5.163, 0.86], [0.706, 3.627, 2.007], [2.344, 8.914, 6.345], [7.745, 3.249, 3.156], [4.641, 0.638, 8.607], [3.154, 5.105, 0.394], [8.012, 2.554, 9.337]], "Si": [[9.674, 6.803, 6.707], [1.872, 1.059, 3.998], [5.661, 4.724, 8.52], [6.62, 7.122, 6.928], [7.538, 9.837, 7.921], [2.169, 3.974, 4.742], [3.049, 2.159, 1.324], [2.791, 6.714, 3.562], [3.972, 0.102, 1.723], [0.646, 8.445, 4.369], [6.513, 0.998, 5.591], [10.05, 9.225, 9.727], [2.328, 7.743, 0.64], [0.017, 6.199, 9.756], [0.007, 5.781, 3.977], [6.56, 9.204, 3.23], [1.873, 5.264, 7.558], [5.977, 6.329, 3.85], [1.309, 1.615, 8.977], [3.951, 7.189, 8.141], [9.4, 0.46, 2.5]]}}, "structure_relaxed_by_dft": {"cubic_cell_side_angstrom": 10.066, "positions_angstrom": {"N": [[1.699, 5.364, 3.888], [0.682, 7.759, 0.133], [3.363, 7.005, 9.657], [0.476, 10.05, 3.669], [0.422, 5.988, 8.026], [5.464, 6.356, 7.917], [0.343, 8.189, 6.04], [2.354, 8.124, 4.311], [3.007, 1.127, 2.767], [4.227, 1.289, 0.53]], "O": [[9.631, 0.051, 0.96], [2.85, 9.158, 1.14], [8.551, 6.192, 0.131], [4.366, 6.32, 3.74], [2.864, 6.586, 7.023], [8.165, 6.828, 7.264], [6.77, 0.819, 8.924], [0.835, 5.059, 0.556], [7.82, 0.67, 6.572], [6.188, 9.682, 4.727], [1.331, 2.696, 4.064], [9.361, 2.087, 2.525], [6.59, 5.045, 3.042], [7.215, 4.277, 8.737], [9.92, 2.299, 8.752], [2.887, 3.698, 1.853], [3.89, 8.829, 7.765], [1.806, 4.153, 6.33], [5.3, 9.507, 2.255], [9.903, 7.315, 3.447], [5.197, 1.168, 6.57], [4.959, 3.567, 7.665], [2.409, 0.713, 5.508], [5.183, 4.836, 0.03], [1.589, 2.112, 0.53], [7.625, 3.3, 1.097], [7.896, 9.928, 2.797], [6.368, 6.599, 5.41], [2.653, 4.479, 8.698], [6.672, 7.588, 3.083], [9.327, 4.659, 3.071], [6.517, 8.692, 7.385], [2.728, 1.718, 8.172], [2.572, 6.714, 1.909], [9.541, 5.659, 5.483], [6.891, 2.182, 4.592], [8.779, 9.179, 8.718], [3.715, 3.53, 4.807], [1.136, 10.064, 8.945]], "Sc": [[3.715, 2.585, 6.531], [7.071, 5.163, 0.842], [0.697, 3.643, 1.979], [2.374, 8.846, 6.298], [7.734, 3.259, 3.177], [4.612, 0.668, 8.619], [3.179, 5.112, 0.395], [8.004, 2.558, 9.322]], "Si": [[9.674, 6.776, 6.699], [1.842, 1.063, 4.027], [5.652, 4.716, 8.503], [6.635, 7.111, 6.935], [7.547, 9.837, 7.907], [2.195, 3.971, 4.722], [3.042, 2.167, 1.374], [2.804, 6.708, 3.538], [3.942, 0.098, 1.758], [0.646, 8.443, 4.345], [6.513, 0.978, 5.591], [10.048, 9.236, 9.742], [2.33, 7.747, 0.639], [0.025, 6.196, 9.744], [0.004, 5.778, 3.97], [6.54, 9.191, 3.235], [1.907, 5.279, 7.548], [5.984, 6.325, 3.858], [1.31, 1.628, 9.016], [3.965, 7.215, 8.146], [9.371, 0.466, 2.507]]}}, "run_times": ["a learned potential's quench at 7 K/ps in LAMMPS, 4 melts to a run, 4 runs (398 to 400 atoms): 4,118 to 4,441 s each on 4 vCPUs (AMD EPYC).", "a learned potential's quench of 6 small cells in LAMMPS (78 atoms): 321 s on 4 vCPUs (AMD EPYC).", "r²SCAN relaxation, 6 runs (78 atoms): 26 to 89 s each on 16 vCPUs (Intel Xeon).", "r²SCAN single point, 6 runs (78 atoms): 7 to 18 s each on 16 vCPUs (Intel Xeon).", "HSE06 single point, 6 runs (78 atoms): 21 to 33 s each on 16 vCPUs (Intel Xeon)."]}